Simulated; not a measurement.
{"property": "how strain changes a point defect's energies", "host": "rock-salt MgO", "formula": "MgO", "defect": "a vacancy of Mg paired with an interstitial H", "symbol": "v_Mg–H_i", "method": "Plane-wave PAW DFT, in a supercell of 160 sites with one k-point away from Γ, Gaussian smearing of 0.01 eV and no symmetry, at 0 K and without vibrations, dispersion or spin–orbit coupling. Each charge starts from its own lowest site, structure and spin, which a search of many sites, rebonded shapes and random moves had found in r²SCAN and HSE06, without strain and with an older build. HSE06 relaxed the atoms to 0.005 eV/Å without strain, and to 0.01 at each strain of the series. DD-r²SCAN, r²SCAN and HSEsol each moved the atoms again, without strain. Each method has its own lattice and elastic constants, and its cutoff's middle is 510 eV in HSE06, 570 eV in DD-r²SCAN, 570 eV in r²SCAN and 570 eV in HSEsol. DD-r²SCAN is a dielectric-dependent global hybrid on r²SCAN, whose 33.3% of exact exchange is the inverse of r²SCAN's optical permittivity. G₀W₀ gives only the slope of the host's gap, on r²SCAN's orbitals and lattice and among 6×6×6 k-points. Each relaxed cell was searched for lower electronic states, with an open shell's net spin held. A strained one starts from the unstrained structure and magnetic order, so another form may come lower under strain. Dipoles come from the stress less the perfect supercell's, averaged over the defect's own symmetry. Charged formation energies have Kumagai and Oba's correction, with r²SCAN's static permittivity and its slope in the strain. Their dipoles take the band edge's own slope, in place of the program's estimated offset.", "known_error": "Against measurements, and as a share of their mean size, HSE06 missed the volumes of 12 dopants in Si, Ge, GaAs and diamond by 20% on average, the pressure shifts of 16 levels in Si, Ge, GaAs and InP by 19%, and the traceless dipoles of 6 defects in Si and diamond by 26%, with every clear sign right. Most of those levels' shifts are largely the band's own. No other host was checked, and so no oxide or nitride.", "definitions": "Strain and stress are positive in tension. The conventional cell's a lies along x and its b in the plane of x and y, and tensors are listed as xx, yy, zz, yz, xz and xy. The elastic dipole is minus the formation energy's slope in the strain, with the atoms' chemical potentials fixed. The relaxation volume is that energy's slope in the pressure, where 1 Å³ is 6.24 meV/GPa. It's the crystal's change of volume at a fixed number of sites. An atom's listed neighbours are only its nearest, and may leave out bonds that are over about a tenth longer. So these volumes and the series leave out the new site that a vacancy's atom may take elsewhere, which its formation volume and enthalpy would include. A charged defect's values depend on where its electrons go, and have the Fermi level tied to the valence band's top unless they name the conduction band. Where a strain splits either edge, dipoles and slopes take its mean, while the series takes the highest valence state and the lowest conduction one. Under biaxial strain the crystal is a film on the named plane with a free face, and under uniaxial stress a bar along the named direction with free sides, both by linear elasticity. Slopes are for the printed orientation under each equivalent plane or direction. The series takes at each sign the one that lowers the energy most, as if the defect could turn. Each charge is oriented and turned by itself, so the difference of two charges' printed slopes needn't be a level's.", "notes": ["By the search it can also take the charge -3, at which it wasn't strained.", "All the methods share a supercell and k-point that needn't have the host's symmetry. Where an unpaired electron has nearly equal orbitals to choose from, that can pick one or turn the dipole.", "r²SCAN has no value for the charge +1, since its spin was shared out differently.", "r²SCAN has no value for the charge 0, since its spin was shared out differently."], "host_crystal": {"space_group": "Fm-3m", "a_b_c_Å": {"HSE06": [4.202, 4.202, 4.202], "DD-r²SCAN": [4.166, 4.166, 4.166], "r²SCAN": [4.204, 4.204, 4.204], "HSEsol": [4.175, 4.175, 4.175]}, "volume_per_atom_Å3": {"HSE06": 9.27, "DD-r²SCAN": 9.04, "r²SCAN": 9.29, "HSEsol": 9.1}, "bulk_modulus_GPa": {"HSE06": 167, "DD-r²SCAN": 181, "r²SCAN": 167, "HSEsol": 173}, "elastic_constants_in_HSE06_GPa": {"C11": 306, "C12": 97, "C44": 155}, "band_gap_eV": {"HSE06": 6.55, "DD-r²SCAN": 8.94, "r²SCAN": 5.69, "HSEsol": 6.69}, "gap_under_pressure_meV_per_GPa": {"HSE06": 64.5, "DD-r²SCAN": 64.7, "r²SCAN": 61.2, "HSEsol": 63.3, "G₀W₀": 73.0}, "dipole_to_add_per_unit_charge_for_the_conduction_band_in_HSE06_eV": [10.8, 10.8, 10.8, 0.0, 0.0, 0.0]}, "states": [{"charge": 1, "net_spin_μB": 2, "structure_in_HSE06": {"point_group_within_0.04_Å": "m", "in_words": "One H lies between the sites, with 1 O at 0.97 Å. A site of Mg, which in the perfect crystal has 6 neighbours at a mean 2.10 Å, is empty, with 6 O at 2.02 to 2.20 Å from its middle. The largest moments, in μB, are 0.72 on O, 0.68 on O, 0.11 on O and 0.10 on O.", "nearest_atoms_Å": ["H 0.05 0.00 0.52", "O -0.06 0.00 1.49", "O -0.06 0.00 -2.61", "O -2.16 0.00 -0.53", "O -0.07 2.18 -0.52", "O -0.07 -2.19 -0.52", "O 2.15 0.00 -0.51"]}, "Bader_charges_and_volumes_in_HSE06": "H +0.62 e and 1.9 Å³; the perfect host's Mg +1.74 e and 4.5 Å³; the perfect host's O -1.74 e and 14.1 Å³", "elastic_dipole_eV": {"HSE06": [4.3, 4.0, 0.9, 0.0, 0.7, 0.0], "DD-r²SCAN": [5.1, 5.2, 1.4, 0.0, 0.6, 0.0], "HSEsol": [3.7, 3.3, 0.3, 0.0, 0.9, 0.0]}, "relaxation_volume_Å3": {"HSE06": 2.9, "DD-r²SCAN": 3.5, "HSEsol": 2.3}, "relaxation_volume_with_the_Fermi_level_at_the_conduction_band_Å3": {"HSE06": 13.3, "DD-r²SCAN": 13.8, "HSEsol": 12.4}, "slopes_of_the_formation_energy": {"meV_per_%_of_biaxial_strain": {"(0 0 1)": {"HSE06": -77, "DD-r²SCAN": -95, "HSEsol": -69}, "(0 1 0)": {"HSE06": -27, "DD-r²SCAN": -34, "HSEsol": -21}, "(1 0 0)": {"HSE06": -22, "DD-r²SCAN": -35, "HSEsol": -14}}, "meV_per_%_of_strain_under_uniaxial_stress": {"[1 1 0], [1 -1 0]": {"HSE06": -37, "DD-r²SCAN": -45, "HSEsol": -32}, "[1 0 -1]": {"HSE06": -5, "DD-r²SCAN": -9, "HSEsol": 0}, "[0 1 1], [0 1 -1]": {"HSE06": -10, "DD-r²SCAN": -17, "HSEsol": -7}, "[1 0 1]": {"HSE06": -20, "DD-r²SCAN": -22, "HSEsol": -19}}}}, {"charge": 0, "net_spin_μB": 1, "structure_in_HSE06": {"point_group_within_0.04_Å": "4mm", "in_words": "One H lies between the sites, with 1 O at 0.98 Å. A site of Mg, which in the perfect crystal has 6 neighbours at a mean 2.10 Å, is empty, with 6 O at 2.01 to 2.22 Å from its middle. The largest moments, in μB, are 0.73 on O.", "nearest_atoms_Å": ["H 0.00 0.00 -0.52", "O 0.00 0.00 -1.49", "O 0.00 0.00 2.61", "O -2.21 0.00 0.51", "O 2.21 0.00 0.51", "O 0.00 2.22 0.51", "O 0.00 -2.21 0.51"]}, "Bader_charges_and_volumes_in_HSE06": "H +0.63 e and 1.9 Å³", "elastic_dipole_eV": {"HSE06": [3.8, 3.8, -1.1, 0.0, 0.0, 0.0], "DD-r²SCAN": [4.3, 4.3, -1.3, 0.0, 0.0, 0.0], "HSEsol": [3.4, 3.4, -1.7, 0.0, 0.0, 0.0]}, "relaxation_volume_Å3": {"HSE06": 2.1, "DD-r²SCAN": 2.2, "HSEsol": 1.6}, "slopes_of_the_formation_energy": {"meV_per_%_of_biaxial_strain": {"(0 0 1)": {"HSE06": -84, "DD-r²SCAN": -93, "HSEsol": -79}, "(0 1 0), (1 0 0)": {"HSE06": -3, "DD-r²SCAN": -4, "HSEsol": 3}}, "meV_per_%_of_strain_under_uniaxial_stress": {"[1 1 0], [1 -1 0]": {"HSE06": -40, "DD-r²SCAN": -44, "HSEsol": -37}, "[1 0 -1], [0 1 1], [1 0 1], [0 1 -1]": {"HSE06": -1, "DD-r²SCAN": -2, "HSEsol": 1}}}}, {"charge": -1, "net_spin_μB": 0, "structure_in_HSE06": {"point_group_within_0.1_Å": "4mm", "in_words": "One H lies between the sites, with 1 O at 0.98 Å. A site of Mg, which in the perfect crystal has 6 neighbours at a mean 2.10 Å, is empty, with 1 O at 2.02 Å and 5 O at 2.22 to 2.23 Å from its middle.", "nearest_atoms_Å": ["H 0.00 0.00 -0.52", "O 0.00 0.00 -1.50", "O -2.22 0.00 0.49", "O 2.22 0.00 0.49", "O 0.00 2.22 0.49", "O 0.00 0.00 2.75", "O 0.00 -2.22 0.49"]}, "Bader_charges_and_volumes_in_HSE06": "H +0.63 e and 1.9 Å³", "elastic_dipole_eV": {"HSE06": [3.9, 3.9, 0.4, 0.0, 0.0, 0.0], "DD-r²SCAN": [4.0, 4.0, 0.2, 0.0, 0.0, 0.0], "r²SCAN": [3.6, 3.6, 0.0, 0.0, 0.0, 0.0], "HSEsol": [3.6, 3.6, 0.0, 0.0, 0.0, 0.0]}, "relaxation_volume_Å3": {"HSE06": 2.7, "DD-r²SCAN": 2.4, "r²SCAN": 2.3, "HSEsol": 2.3}, "relaxation_volume_with_the_Fermi_level_at_the_conduction_band_Å3": {"HSE06": -7.7, "DD-r²SCAN": -7.9, "r²SCAN": -7.5, "HSEsol": -7.9}, "slopes_of_the_formation_energy": {"meV_per_%_of_biaxial_strain": {"(0 0 1)": {"HSE06": -76, "DD-r²SCAN": -80, "r²SCAN": -72, "HSEsol": -72}, "(0 1 0), (1 0 0)": {"HSE06": -18, "DD-r²SCAN": -18, "r²SCAN": -14, "HSEsol": -15}}, "meV_per_%_of_strain_under_uniaxial_stress": {"[1 1 0], [1 -1 0]": {"HSE06": -36, "DD-r²SCAN": -37, "r²SCAN": -34, "HSEsol": -34}, "[1 0 -1], [0 1 1], [1 0 1], [0 1 -1]": {"HSE06": -9, "DD-r²SCAN": -8, "r²SCAN": -6, "HSEsol": -7}}}}], "levels": [{"transition": "(+1/0)", "above_the_valence_band_eV": {"HSE06": 0.24, "DD-r²SCAN": 1.28, "HSEsol": 0.19}, "growth_of_its_distance_from_the_valence_band_meV_per_GPa": {"HSE06": -5, "DD-r²SCAN": -8, "HSEsol": -4}, "growth_of_its_distance_from_the_conduction_band_meV_per_GPa": {"HSE06": 70, "DD-r²SCAN": 73, "HSEsol": 68}}, {"transition": "(0/-1)", "above_the_valence_band_eV": {"HSE06": 0.73, "DD-r²SCAN": 1.85, "HSEsol": 0.68}, "growth_of_its_distance_from_the_valence_band_meV_per_GPa": {"HSE06": 4, "DD-r²SCAN": 2, "HSEsol": 4}, "growth_of_its_distance_from_the_conduction_band_meV_per_GPa": {"HSE06": 61, "DD-r²SCAN": 63, "HSEsol": 59}}], "agreement_of_the_methods": "Each of the defect's volumes and slopes has 3 to 4 methods. Of the 22 that aren't close to zero, they agree on every sign, and their range is a median 26% of the largest size. They agree on the order of the charges' volumes.", "series_in_HSE06": {"hydrostatic_pressure": {"volume_change_%": [-1.5, 0.0, 1.5], "pressure_GPa": [2.59, 0.0, -2.42], "band_gap_eV": [6.718, 6.554, 6.395], "charge_+1": {"change_in_formation_energy_meV": [41, 0, -49], "the_same_at_the_conduction_band_meV": [205, 0, -208], "mean_distance_from_H_to_its_1_nearest_O_Å": [0.975, 0.975, 0.974], "mean_distance_from_an_empty_site_of_Mg_to_its_neighbours_Å": [2.115, 2.131, 2.146]}, "charge_0": {"change_in_formation_energy_meV": [30, 0, -36], "mean_distance_from_H_to_its_1_nearest_O_Å": [0.977, 0.976, 0.976], "mean_distance_from_an_empty_site_of_Mg_to_its_neighbours_Å": [2.144, 2.16, 2.176]}, "charge_-1": {"change_in_formation_energy_meV": [39, 0, -44], "mean_distance_from_H_to_its_1_nearest_O_Å": [0.978, 0.977, 0.977], "mean_distance_from_an_empty_site_of_Mg_to_its_neighbours_Å": [2.173, 2.189, 2.205]}, "(+1/0)_above_the_valence_band_eV": [0.229, 0.241, 0.253], "(0/-1)_above_the_valence_band_eV": [0.735, 0.726, 0.717]}, "biaxial_strain_on_(0 0 1)_unless_another_is_named": {"strain_%": [-2.0, -1.0, 0.0, 1.0, 2.0], "stress_GPa": [-7.76, -3.63, 0.0, 3.2, 6.02], "volume_change_per_unit_strain": 1.36, "band_gap_eV": [6.792, 6.671, 6.554, 6.392, 6.232], "rise_of_the_valence_top_beyond_its_mean_slope_meV": [51, 29, 0, 15, 28], "charge_+1": {"plane": ["(1 0 0)", "(1 0 0)", null, "(0 0 1)", "(0 0 1)"], "change_in_formation_energy_meV": [68, 44, 0, -64, -137], "the_same_at_the_conduction_band_meV": [306, 160, 0, -226, -459], "mean_distance_from_H_to_its_1_nearest_O_Å": [0.975, 0.975, 0.975, 0.973, 0.972], "mean_distance_from_an_empty_site_of_Mg_to_its_neighbours_Å": [2.103, 2.117, 2.131, 2.148, 2.165]}, "charge_0": {"plane": ["(0 1 0)", "(0 1 0)", null, "(0 0 1)", "(0 0 1)"], "change_in_formation_energy_meV": [-29, -6, 0, -87, -179], "mean_distance_from_H_to_its_1_nearest_O_Å": [0.976, 0.976, 0.976, 0.975, 0.973], "mean_distance_from_an_empty_site_of_Mg_to_its_neighbours_Å": [2.134, 2.147, 2.16, 2.177, 2.194]}, "charge_-1": {"plane": ["(0 1 0)", "(0 1 0)", null, "(0 0 1)", "(0 0 1)"], "change_in_formation_energy_meV": [-52, -20, 0, -97, -204], "mean_distance_from_H_to_its_1_nearest_O_Å": [0.977, 0.977, 0.977, 0.976, 0.974], "mean_distance_from_an_empty_site_of_Mg_to_its_neighbours_Å": [2.163, 2.176, 2.189, 2.205, 2.221]}, "(+1/0)_above_the_valence_band_eV": [0.144, 0.191, 0.241, 0.218, 0.199], "(0/-1)_above_the_valence_band_eV": [0.703, 0.712, 0.726, 0.715, 0.7]}, "uniaxial_stress_along_[1 1 0]_unless_another_is_named": {"strain_%": [-1.0, 0.0, 1.0], "stress_GPa": [-3.36, 0.0, 3.15], "volume_change_per_unit_strain": 0.65, "band_gap_eV": [6.59, 6.554, 6.438], "rise_of_the_valence_top_beyond_its_mean_slope_meV": [33, 0, 45], "charge_+1": {"direction": ["[1 0 -1]", null, "[1 1 0]"], "change_in_formation_energy_meV": [30, 0, -1], "the_same_at_the_conduction_band_meV": [65, 0, -118], "mean_distance_from_H_to_its_1_nearest_O_Å": [0.975, 0.975, 0.974], "mean_distance_from_an_empty_site_of_Mg_to_its_neighbours_Å": [2.125, 2.131, 2.139]}, "charge_0": {"direction": ["[1 0 -1]", null, "[1 1 0]"], "change_in_formation_energy_meV": [-7, 0, -43], "mean_distance_from_H_to_its_1_nearest_O_Å": [0.976, 0.976, 0.975], "mean_distance_from_an_empty_site_of_Mg_to_its_neighbours_Å": [2.154, 2.16, 2.168]}, "charge_-1": {"direction": ["[1 0 -1]", null, "[1 1 0]"], "change_in_formation_energy_meV": [-29, 0, -85], "mean_distance_from_H_to_its_1_nearest_O_Å": [0.977, 0.977, 0.977], "mean_distance_from_an_empty_site_of_Mg_to_its_neighbours_Å": [2.183, 2.189, 2.197]}, "(+1/0)_above_the_valence_band_eV": [0.203, 0.241, 0.199], "(0/-1)_above_the_valence_band_eV": [0.704, 0.726, 0.683]}}, "run_times": ["HSE06 relaxation and search for lower states of the perfect supercell, in the DFT code (160 atoms): 27 s on one H100.", "HSE06 relaxation and search for lower states, in the DFT code, 3 runs (160 atoms): 27 to 39 s each on one H200.", "HSE06 relaxations and searches for lower states under strain of the perfect supercell, in the DFT code (160 atoms): 40 s on one H100.", "HSE06 relaxations and searches for lower states under strain of the perfect supercell, in the DFT code, 5 runs (160 atoms): 38 to 85 s each on one H200.", "HSE06 relaxations and searches for lower states under strain, in the DFT code, 3 runs (160 atoms): 186 to 245 s each on one H200.", "DD-r²SCAN relaxation and search for lower states of the perfect supercell, in the DFT code (160 atoms): 33 s on one H200.", "DD-r²SCAN relaxation and search for lower states, in the DFT code, 3 runs (160 atoms): 38 to 58 s each on one H200.", "r²SCAN relaxation and search for lower states of the perfect supercell, in the DFT code (160 atoms): 104 s on 8 vCPUs (AMD EPYC).", "r²SCAN relaxation and search for lower states, in the DFT code, 3 runs (160 atoms): 79 to 540 s each on 8 vCPUs (AMD EPYC).", "HSEsol relaxation and search for lower states of the perfect supercell, in the DFT code (160 atoms): 41 s on one H200.", "HSEsol relaxation and search for lower states, in the DFT code, 3 runs (160 atoms): 36 to 43 s each on one H200."]}